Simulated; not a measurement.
{"reaction": "NiH(tmeda)Cl + H2 → NiH2(tmeda) + HCl", "what": "Hydrogenolysis in the gas: one H of H2 takes the place of Cl on Ni, and that leaves with the other.", "abbreviations": {"tmeda": "tetramethylethylenediamine, C6H16N2"}, "about": "One reaction of two uncharged molecules in the gas. The first is a precursor for atomic layer or chemical vapour deposition, a fragment of one or the product of its earlier exchanges, and the other a co-reactant, etchant, by-product or radical that it may meet. Such reactions run where doses overlap, and are only analogues of those on a surface. The reaction was listed by rule, so the same pair may react faster in another way, and its molecules may never have been made. Each is taken as a monomer, though some, such as BH3 and many of Al's, dimerise. Formulas show which atoms are joined, and no multiple bonds.", "method": {"program": "PySCF 2.15.1, in Gaussian basis sets with density fitting. Elements beyond Kr have scalar-relativistic core potentials, and lighter ones no relativity.", "search": "The learned potential OrbMol-v2 searched each molecule's shapes, conformers and spins. It sought the path from random guesses with the bonds half made, and by drawing the free molecules together, and followed each saddle down on both sides. Isomers of one complex are taken to interconvert freely.", "structures": "The lowest few forms of each molecule and the lowest path's saddles were relaxed in ωB97X-D3(BJ), in def2-TZVP with def2-SVP on C and H. So were that path's intermediates, and the reactants' complex and the deepest one where the potential binds them by over 34 kJ/mol, in one whole spin. That functional also gave the harmonic vibrations (by finite differences), the dipoles, the Mayer bond orders and the Hirshfeld charges, whose free atoms are spherical, spin-restricted Hartree–Fock ones.", "energies": "Single points on those structures in def2-TZVPD, with no counterpoise correction. ωB97M-V is the main method, and each molecule has the spin that is lowest in it. Open shells are unrestricted, and so is a singlet saddle, pair's complex or molecule with a partly filled d shell, where ωB97X-D3(BJ) finds that lower. Those states were tested for stability only in that functional, from which the others start. The d⁰ molecules of Cr, Ru and Os were tested too, unless a doubt says otherwise, but are taken as open shells only where all four functionals prefer that by 8 kJ/mol or more, since exact exchange favours it. Other singlet molecules are restricted and untested. r²SCAN has no exact exchange, and usually puts barriers too low. Spin–orbit coupling is left out, but for the levels of free O, OH and halogen atoms, which are from separate first-order PBE0 runs in our DFT code.", "thermal_terms": "Ideal gases at 1 bar, of rigid rotors with unscaled harmonic vibrations, each in one conformer. The entropy of modes under about 100 cm⁻¹ is damped by Grimme's formula. All the methods share these terms.", "rates": "Transition-state theory from the free reactants over each saddle, with Eckart's tunnelling. That is in series with their meeting, as hard spheres 5 Å across, and with the products' parting, by detailed balance with such a meeting (or for a single product, with its falling apart at kT/h). They're forward rates, in the limit of high pressure, with any complex in a steady state. An error of 10 kJ/mol changes one eightfold at 300 °C. The shared entropies' error can be tenfold too, and isn't in the spread."}, "known_errors": ["Against measurements on small molecules, ωB97M-V missed three of our five marks. Its reaction enthalpies are off by 7 kJ/mol on average (8%) in 27 cases with no transition metal, which passed, and by 20 (24%) in 14 with one, which missed. Its 16 rates of abstraction are off threefold on average, which passed. Its 12 other rates are off twentyfold, and their changes between like cases by 106%, which missed. The worst are its only two of transition metals: Ti(NMe2)4 with NH3 is ten million times too slow, for no known reason, and Fe(CO)4 with H2, which changes spin, 20,000 times too fast. Its 20 activation energies are off by 7 kJ/mol (42%), which missed. In that order CCSD(T), which lacks that Ti case, is off by 6%, 16%, elevenfold, eightfold and 21%. Four more cases have no calculated rate. Nearly all the rates are of silanes and germanes, and none is of Mo, W, Ru, Rh or Ir, nor of an exchange between centres, a silylation, an addition to an oxo or a transfer of O.", "In 47 random cases with a rate, most of them small, a separate search from other random starts gave one over ten times higher in 1 (2%), by 300,000 times, and over ten times lower in 2.", "DFT refines only the potential's lowest saddle for a stage, unless that fails. "], "molecules": {"NiH(tmeda)Cl": {"spin": "triplet", "other_spins_over_it_kJ_mol": {"singlet": {"ωB97M-V": 5.5, "PW6B95-D3(BJ)": 1.2, "PBE0-D3(BJ)": 8.5, "r²SCAN-D4": -13.3}}, "reacting_bonds": ["Ni–Cl 2.23 Å, order 0.76"], "charges_e": ["Ni +0.18"], "dipole_D": 7.26, "symmetry_number": 1}, "H2": {"spin": "singlet", "reacting_bonds": ["H–H 0.76 Å, order 1.00"], "dipole_D": 0.0, "symmetry_number": 2}, "NiH2(tmeda)": {"spin": "singlet", "reacting_bonds": ["Ni–H 1.46 Å, order 0.97"], "charges_e": ["Ni -0.15"], "dipole_D": 6.79, "symmetry_number": 2}, "HCl": {"spin": "singlet", "reacting_bonds": ["H–Cl 1.28 Å, order 0.99"], "dipole_D": 1.26, "symmetry_number": 1}}, "reaction_enthalpy_at_298_K_kJ_mol": {"ωB97M-V": 135.7, "PW6B95-D3(BJ)": 139.3, "PBE0-D3(BJ)": 139.3, "r²SCAN-D4": 116.5, "range": "22.8 kJ/mol, 17% of their mean size", "signs": "agree"}, "of_which_zero_point_kJ_mol": 9.1, "reaction_entropy_at_298_K_J_mol_K": 4.3, "ωB97M-V_reaction_free_energy_at_1_bar_kJ_mol": {"100 °C": 133.9, "200 °C": 133.5, "300 °C": 133.2, "400 °C": 133.0}, "paths": [{"whole_spin": "singlet", "tries": 160, "path": "The lowest found. A lower one may exist.", "stages": [{"imaginary_mode_cm-1": "462i", "enthalpy_over_the_free_reactants_at_298_K_kJ_mol": {"ωB97M-V": 91.5, "PW6B95-D3(BJ)": 90.1, "PBE0-D3(BJ)": 80.0, "r²SCAN-D4": 49.3, "range": "42.2 kJ/mol, 54% of their mean size", "signs": "agree"}, "of_which_zero_point_kJ_mol": 11.4, "entropy_at_298_K_J_mol_K": -138.1, "parting": ["Ni–Cl 2.91 Å, order 0.15", "H–H 1.10 Å, order 0.31"], "forming": ["Ni–H 1.51 Å, order 0.66", "H–Cl 1.56 Å, order 0.49"], "other_bonds_between_the_two": ["Ni–H 1.74 Å, order 0.19"], "charge_on_the_first_reactants_atoms_e": 0.0, "structure_Å": "Ni 0.00 0.00 0.00; C -1.94 1.89 -0.49; H -1.42 2.51 0.25; H -1.39 1.98 -1.43; H -2.98 2.24 -0.61; N -1.93 0.48 -0.02; C -2.61 0.39 1.28; H -3.68 0.66 1.18; H -2.12 1.06 1.99; H -2.53 -0.64 1.66; C -2.59 -0.40 -1.01; H -3.51 0.07 -1.41; H -2.90 -1.32 -0.49; C -1.63 -0.73 -2.14; H -2.09 -1.46 -2.83; H -1.39 0.17 -2.72; N -0.36 -1.24 -1.59; C 0.66 -1.30 -2.65; H 0.35 -1.99 -3.45; H 0.83 -0.29 -3.04; H 1.61 -1.65 -2.21; C -0.52 -2.59 -1.00; H -1.22 -2.57 -0.16; H -0.88 -3.31 -1.76; H 0.45 -2.92 -0.61; Cl 1.59 1.81 -1.63; H 0.24 0.71 1.24; H 1.50 -0.22 0.09; H 1.50 0.64 -0.60"}]}, {"whole_spin": "triplet", "tries": 64, "path": "The lowest found. A lower one may exist.", "stages": [{"no_barrier": "On the potential the free products can fall together into the reactants' complex with no barrier. ωB97X-D3(BJ) single points at 20 places on that approach, from +46 to -134 kJ/mol over those molecules in their lowest spins, show none over 4 kJ/mol, though one between two of them wouldn't show, and that functional and basis tend to bind more than ωB97M-V does."}], "lowest_complexes_found": [{"what": "the reactants' complex", "enthalpy_over_the_free_reactants_at_298_K_kJ_mol": {"ωB97M-V": -1.2, "PW6B95-D3(BJ)": -1.8, "PBE0-D3(BJ)": -1.9, "r²SCAN-D4": 0.1, "range": "2.0 kJ/mol, of values near zero", "signs": "too near zero to tell"}, "entropy_at_298_K_J_mol_K": -83.9, "parting": ["Ni–Cl 2.24 Å, order 0.74", "H–H 0.76 Å, order 0.97"], "forming": ["Ni–H 3.65 Å, order 0.00", "H–Cl 2.90 Å, order 0.00"], "charge_on_the_first_reactants_atoms_e": 0.01, "spin_on_them": 2.0}]}], "rates": {"whole_spin": "triplet", "no_saddle": "The methods enter only by the reaction's free energy, so their agreement says nothing of the rate's error.", "°C": [100, 200, 300, 400], "log10_rate_constant_cm3_per_molecule_and_s": {"ωB97M-V": [-28.1, -24.1, -21.4, -19.6], "PW6B95-D3(BJ)": [-28.6, -24.5, -21.8, -19.9], "PBE0-D3(BJ)": [-28.6, -24.5, -21.8, -19.9], "r²SCAN-D4": [-25.4, -22.0, -19.7, -18.1], "range": [3.2, 2.5, 2.1, 1.8]}, "ωB97M-V_log10_chance_per_collision": [-19.3, -15.3, -12.7, -10.9], "ωB97M-V_limited_at_300_°C_by": "the products' parting, so this is only a ceiling, and the need to line up can make the real rate far lower"}, "doubts": ["Some of these results are doubtful; see the notes after them."], "notes_on_the_results": {"doubts": ["NiH(tmeda)Cl is lower as a singlet in r²SCAN-D4 (13 kJ/mol), but every method's values are for the triplet.", "The rate is the triplet path's, which the products in their lowest spins can reach only by a change of spin. That crossing wasn't calculated, and can make it far slower, unless they can first form in that spin at little cost."]}, "run_times": ["search over shapes, conformers and spins, with the learned potential OrbMol-v2, 2 runs (27 atoms): 116 to 168 s each on 16 vCPUs (AMD EPYC).", "ωB97X-D3(BJ) relaxations and vibrations, and single points in four functionals, in PySCF (27 atoms): 5,144 s on 16 vCPUs (AMD EPYC).", "search over shapes, conformers and spins, with the learned potential OrbMol-v2, 2 runs (2 atoms): 10 to 12 s each on 4 vCPUs (AMD EPYC, Intel Xeon).", "ωB97X-D3(BJ) relaxations and vibrations, and single points in four functionals, in PySCF, 2 runs (2 atoms): 8 s each on 4 vCPUs (AMD EPYC).", "ωB97X-D3(BJ) relaxations and vibrations, and single points in four functionals, in PySCF (27 atoms): 5,096 s on 8 vCPUs (AMD EPYC).", "search for a reaction's path, with the learned potential OrbMol-v2, 3 runs (29 atoms): 847 to 1,721 s each on 16 vCPUs (AMD EPYC, Intel Xeon).", "ωB97X-D3(BJ) saddle search and vibrations, and single points in four functionals, in PySCF (29 atoms): 3,259 s on 16 vCPUs (Intel Xeon).", "ωB97X-D3(BJ) single points along a path, in PySCF (29 atoms): 2,733 s on 16 vCPUs (AMD EPYC).", "ωB97X-D3(BJ) relaxation of a complex, its vibrations, and single points in four functionals, in PySCF (29 atoms): 9,627 s on 16 vCPUs (AMD EPYC)."]}